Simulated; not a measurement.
{"title": "Diffusion of Be through Ti₅Si₃, as an interstitial", "series": ["Be in silicides, between the sites", "Guests in Ti₅Si₃, between the sites"], "method": "Plane-wave PAW DFT in our DFT code, in a neutral periodic cell of the ideal crystal, of fixed size, at 0 K, with no zero-point energy or spin–orbit coupling. The learned potential PET-OMat-S 1.0 proposed starting structures, and gives none of the values. r²SCAN relaxed them with quicker settings: a 2×2×2 k-mesh, a smearing of 0.2 eV, coarser grids, larger cores for a host's late metals, and plane waves that fade out around 390 eV. r²SCAN's energies are single points at those structures, on a 5×5×5 mesh (interpolated from a coarser one) with that cutoff at 390 eV and a search for lower electronic and magnetic states, and are extrapolated from a smearing of 0.1 eV to none. PBEsol, RPBE and optB86b-vdW gave single points on the coarse mesh, with spin only where r²SCAN has moments and with those structures stretched to each one's own lattice, and take r²SCAN's correction for the mesh.", "search": "The potential found 5 forms and tried 27 paths between them. r²SCAN then made 9 relaxations, screened the saddles that could matter by single points, and made 3 climbing-image elastic bands, from bent starts. No saddle's vibrations were calculated. The search lets the guest push out a host atom that stays near, but adds no other defect to the ideal crystal. This is diffusion through the perfect lattice, while in a real film grain boundaries are often much faster.", "definitions": "The migration barrier is the highest saddle of the lowest path found on which the guest can travel without end, over the defect's lowest form. The highest saddle over the guest's own element is the solution energy plus the barrier. The guest comes from hexagonal close-packed Be. A relaxation volume is by how much the defect would swell the crystal at a fixed shape (which the bulk modulus also assumes), and directions are on the conventional cell's three axes.", "known_errors": "Interstitials' barriers in compounds haven't been checked against measurements. In tests, a final mesh 1.6 times as dense moved 9 barriers by 0.01 eV on average (0.4% of their size, and 0.03 eV at most), and 21 vacancies' formation energies by 0.03 eV on average (1.4% of their size, and 0.13 eV at most). Cells of twice the size moved 14 barriers by 0.09 eV on average (3.0% of their size, and 0.39 eV at most), and 12 vacancies' formation energies by 0.07 eV on average (2.3% of their size, and 0.29 eV at most). VASP in our DFT code's place moved 7 barriers by 0.01 eV on average (0.3% of their size, and 0.02 eV at most), and 4 vacancies' formation energies by 0.01 eV on average (0.3% of their size, and 0.02 eV at most). The search can miss a lower path or form. Of 53 routes that a test searched again, twice as hard and with other potentials, 4 ended with a saddle or a resting form over 0.1 eV lower, and 2 with one that much higher, by up to 23% of the barrier. ", "host": {"name": "Ti₅Si₃", "structure": "Mn₅Si₃ type", "space_group": "P6_3/mcm (193)", "r²SCAN lattice constants, Å": [7.444, 7.444, 5.113], "r²SCAN bulk modulus, GPa": 148, "supercell": "144 sites, at least 12.89 Å from their images", "formation energy, eV per atom": {"r²SCAN": -0.81, "PBEsol": -0.84, "RPBE": -0.75, "optB86b-vdW": -0.78}, "r²SCAN chemical potentials, in eV from the pure elements'": {"Ti-rich": {"Ti": 0.0, "Si": -2.17}, "Si-rich": {"Ti": -1.3, "Si": 0.0}}}, "values": {"migration barrier, eV": {"r²SCAN": 1.41, "PBEsol": 1.36, "RPBE": 1.39, "optB86b-vdW": 1.34}, "solution energy, eV": {"r²SCAN": 0.84, "PBEsol": 0.74, "RPBE": 0.75, "optB86b-vdW": 0.69}, "highest saddle over the guest's own element, eV": {"r²SCAN": 2.25, "PBEsol": 2.09, "RPBE": 2.14, "optB86b-vdW": 2.03}, "directions": "That barrier is for travel along [0 0 1] or any equivalent.", "migration barrier in all three dimensions, eV": {"r²SCAN": 2.55, "PBEsol": 2.59, "RPBE": 2.43, "optB86b-vdW": 2.54}, "agreement": "r²SCAN, PBEsol, RPBE and optB86b-vdW put the migration barrier from 1.34 to 1.41 eV, a spread of 5% of r²SCAN's value."}, "rates": {"about": "Each is log₁₀ of a rate in s⁻¹, as ν exp(−E/kT) with that functional's energy. ν is 11 THz, the frequency in a sine-shaped well of the limiting hop's r²SCAN height, length and mass. That leaves out the entropy and the number of equivalent hops, which can add two or more decades, and an error of 0.1 eV is 0.75 decades at 400 °C.", "one interstitial's passages over the highest saddle": {"100 °C": {"r²SCAN": -6.0, "PBEsol": -5.3, "RPBE": -5.8, "optB86b-vdW": -5.1}, "400 °C": {"r²SCAN": 2.5, "PBEsol": 2.9, "RPBE": 2.6, "optB86b-vdW": 3.0}, "800 °C": {"r²SCAN": 6.4, "PBEsol": 6.7, "RPBE": 6.5, "optB86b-vdW": 6.7}}}, "the lowest form, in r²SCAN": {"form": "The guest lies off the sites, 2.26 Å from the nearest.", "guest's nearest atoms' distances, Å": {"Ti": [2.35, 2.35, 2.35, 2.35, 2.35, 2.35]}, "guest's moment, μB": 0.01, "relaxation volume, Å³": 7.2, "atoms around the guest (x y z from it, Å)": "Ti 0.96 -1.66 -1.36; Ti -0.96 1.66 1.35; Ti -0.96 -1.67 1.35; Ti 1.92 0.00 1.36; Ti -1.92 0.00 -1.36; Ti 0.96 1.67 -1.35; Si 2.91 0.00 -1.25; Si -1.46 -2.52 -1.25; Si 1.45 -2.52 1.25; Si 1.45 2.52 1.25; Si -2.91 0.00 1.25; Si -1.46 2.52 -1.25"}, "the highest saddle, in r²SCAN": {"on a hop in which": "the guest moves 2.56 Å", "guest's nearest atoms' distances, Å": {"Ti": [2.18, 2.18, 2.18]}, "guest's moment, μB": 0.0, "relaxation volume, Å³": 9.2, "atoms around the guest (x y z from it, Å)": "Ti -2.18 0.00 0.00; Ti 1.10 1.89 0.00; Ti 1.10 -1.89 0.00; Si -1.43 -2.49 0.00; Si -1.43 2.49 0.00; Si 2.88 0.00 0.00; Ti -0.92 1.61 2.52; Ti -0.92 1.61 -2.52; Ti -0.92 -1.61 2.52; Ti -0.92 -1.61 -2.52; Ti 1.86 0.00 2.52; Ti 1.86 0.00 -2.52"}, "path": {"about": "Energies here are r²SCAN's with the quicker settings, over form A, which is the lowest with the final ones. These hops can be repeated without end, and each round advances the guest by 2.56 Å along [0 0 1] on average.", "forms": {"A": {"energy, eV": 0.0, "form": "The guest lies off the sites, 2.26 Å from the nearest."}}, "hops": [{"from": "A", "to": "A", "in which": "the guest moves 2.56 Å", "top, eV": 1.43}]}, "run_times": ["r²SCAN relaxation of the perfect supercell, in our DFT code (144 atoms): 132 s on 16 vCPUs (AMD EPYC).", "r²SCAN single points at the full cutoff, on the fine mesh with a search for lower electronic states, and on the coarse mesh, in our DFT code (144 atoms): 1,320 s on 32 vCPUs (AMD EPYC).", "single points in PBEsol, RPBE, optB86b-vdW, in our DFT code (144 atoms): 230 s on 8 vCPUs (AMD EPYC).", "relaxations of a reference crystal or molecule in each functional, in our DFT code, 8 runs (2 to 16 atoms): 5 to 34 s each on 8 vCPUs (AMD EPYC).", "a search for forms and paths with the learned potential PET-OMat-S 1.0, which only proposes structures (145 atoms): 648 s on 8 vCPUs (AMD EPYC).", "a stretch of the search for the lowest path, which is many r²SCAN relaxations and elastic bands, in our DFT code (145 atoms): 141 s on one H100.", "r²SCAN single points at the full cutoff, on the fine mesh with a search for lower electronic states, and on the coarse mesh, in our DFT code, 4 runs (145 atoms): 104 to 195 s each on one H100.", "single points in PBEsol, RPBE, optB86b-vdW, in our DFT code (145 atoms): 57 s on one H100."]}